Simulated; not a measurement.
{"step": "SiH3Br* → SiH3* + Br*", "face": "HfSi(210)", "method": "r²SCAN+rVV10 single points in two plane-wave PAW programs, our DFT code and VASP 6.6.1 (at 600 eV, mostly on its GW or hard potentials, with real-space projectors and from a rough start in RPBE), on a saddle and the minima on its two sides, as rev-vdW-DF2 made them from a learned potential's path. They share the slab of 48 atoms, the k-mesh and the smearing. Both values are without spin, so that they can be compared. rev-vdW-DF2 found no moment at the saddle, though r²SCAN may have a lower, magnetic state. The minima needn't be the lowest states of the reactants and products, and a star marks what is adsorbed. This tests the programs, and says nothing of the functional's own error.", "bonded": {"before": "Si to 2 Hf and 1 Si; H to 1 Hf; Br to 1 Hf", "top": "Si to 2 Hf and 1 Si; H to 1 Hf; Br to 1 Hf", "after": "Si to 2 Hf; H to 1 Hf; Br to 2 Hf"}, "top_above_the_minimum_before_it_eV": {"our DFT code": 0.233, "VASP": 0.228, "difference": "0.005 eV, 2.2% of their mean size"}, "top_above_the_minimum_after_it_eV": {"our DFT code": 0.101, "VASP": 0.106, "difference": "0.005 eV, 4.8% of their mean size"}, "run_times": ["r²SCAN+rVV10 single point on a slab in our DFT code, with a search for lower electronic states, 3 runs (53 atoms): 102 to 248 s each on 16 vCPUs (AMD EPYC, Intel Xeon)."]}